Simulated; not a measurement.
{"reaction": "Pt(NH2)3F3 + NH3 → Pt(NH2)4F2 + HF", "what": "Protolysis in the gas: the NH2 of NH3 takes the place of F on Pt, and that leaves with its H.", "about": "One reaction of two uncharged molecules in the gas. The first is a precursor for atomic layer or chemical vapour deposition, a fragment of one or the product of its earlier exchanges, and the other a co-reactant, etchant, by-product or radical that it may meet. Such reactions run where doses overlap, and are only analogues of those on a surface. The reaction was listed by rule, so the same pair may react faster in another way, and its molecules may never have been made. Each is taken as a monomer, though some, such as BH3 and many of Al's, dimerise. Formulas show which atoms are joined, and no multiple bonds.", "method": {"program": "PySCF 2.15.1, in Gaussian basis sets with density fitting. Elements beyond Kr have scalar-relativistic core potentials, and lighter ones no relativity.", "search": "The learned potential OrbMol-v2 searched each molecule's shapes, conformers and spins. It sought the path from random guesses with the bonds half made, and by drawing the free molecules together, and followed each saddle down on both sides. Isomers of one complex are taken to interconvert freely.", "structures": "The lowest few forms of each molecule and the lowest path's saddles were relaxed in ωB97X-D3(BJ), in def2-TZVP with def2-SVP on C and H. So were that path's intermediates, and the reactants' complex and the deepest one where the potential binds them by over 34 kJ/mol, in one whole spin. That functional also gave the harmonic vibrations (by finite differences), the dipoles, the Mayer bond orders and the Hirshfeld charges, whose free atoms are spherical, spin-restricted Hartree–Fock ones.", "energies": "Single points on those structures in def2-TZVPD, with no counterpoise correction. ωB97M-V is the main method, and each molecule has the spin that is lowest in it. Open shells are unrestricted, and so is a singlet saddle, pair's complex or molecule with a partly filled d shell, where ωB97X-D3(BJ) finds that lower. Those states were tested for stability only in that functional, from which the others start. The d⁰ molecules of Cr, Ru and Os were tested too, unless a doubt says otherwise, but are taken as open shells only where all four functionals prefer that by 8 kJ/mol or more, since exact exchange favours it. Other singlet molecules are restricted and untested. r²SCAN has no exact exchange, and usually puts barriers too low. Spin–orbit coupling is left out, but for the levels of free O, OH and halogen atoms, which are from separate first-order PBE0 runs in our DFT code.", "thermal_terms": "Ideal gases at 1 bar, of rigid rotors with unscaled harmonic vibrations, each in one conformer. The entropy of modes under about 100 cm⁻¹ is damped by Grimme's formula. All the methods share these terms.", "rates": "Transition-state theory from the free reactants over each saddle, with Eckart's tunnelling. That is in series with their meeting, as hard spheres 5 Å across, and with the products' parting, by detailed balance with such a meeting (or for a single product, with its falling apart at kT/h). They're forward rates, in the limit of high pressure, with any complex in a steady state. An error of 10 kJ/mol changes one eightfold at 300 °C. The shared entropies' error can be tenfold too, and isn't in the spread."}, "known_errors": ["Against measurements on small molecules, ωB97M-V missed three of our five marks. Its reaction enthalpies are off by 7 kJ/mol on average (8%) in 27 cases with no transition metal, which passed, and by 20 (24%) in 14 with one, which missed. Its 16 rates of abstraction are off threefold on average, which passed. Its 12 other rates are off twentyfold, and their changes between like cases by 106%, which missed. The worst are its only two of transition metals: Ti(NMe2)4 with NH3 is ten million times too slow, for no known reason, and Fe(CO)4 with H2, which changes spin, 20,000 times too fast. Its 20 activation energies are off by 7 kJ/mol (42%), which missed. In that order CCSD(T), which lacks that Ti case, is off by 6%, 16%, elevenfold, eightfold and 21%. Four more cases have no calculated rate. Nearly all the rates are of silanes and germanes, and none is of Mo, W, Ru, Rh or Ir, nor of an exchange between centres, a silylation, an addition to an oxo or a transfer of O.", "In 47 random cases with a rate, most of them small, a separate search from other random starts gave one over ten times higher in 1 (2%), by 300,000 times, and over ten times lower in 2.", "DFT refines only the potential's lowest saddle for a stage, unless that fails. "], "molecules": {"Pt(NH2)3F3": {"spin": "singlet", "other_spins_over_it_kJ_mol": {"triplet": {"ωB97M-V": 9.9, "PW6B95-D3(BJ)": 17.1, "PBE0-D3(BJ)": 17.1, "r²SCAN-D4": 36.0}}, "reacting_bonds": ["Pt–F 1.95 Å, order 0.66"], "charges_e": ["Pt +0.78"], "dipole_D": 3.74, "symmetry_number": 2}, "NH3": {"spin": "singlet", "reacting_bonds": ["H–N 1.01 Å, order 1.00"], "dipole_D": 1.7, "symmetry_number": 3}, "Pt(NH2)4F2": {"spin": "singlet", "other_spins_over_it_kJ_mol": {"triplet": {"ωB97M-V": 11.5, "PW6B95-D3(BJ)": 23.2, "PBE0-D3(BJ)": 19.3, "r²SCAN-D4": 24.6}}, "reacting_bonds": ["Pt–N 1.98 Å, order 0.82"], "charges_e": ["Pt +0.75"], "dipole_D": 3.27, "symmetry_number": 1}, "HF": {"spin": "singlet", "reacting_bonds": ["H–F 0.93 Å, order 0.97"], "dipole_D": 1.9, "symmetry_number": 1}}, "reaction_enthalpy_at_298_K_kJ_mol": {"ωB97M-V": 3.7, "PW6B95-D3(BJ)": 7.4, "PBE0-D3(BJ)": 1.9, "r²SCAN-D4": 13.9, "range": "12.0 kJ/mol, of values near zero", "signs": "too near zero to tell"}, "of_which_zero_point_kJ_mol": -0.6, "reaction_entropy_at_298_K_J_mol_K": -0.6, "ωB97M-V_reaction_free_energy_at_1_bar_kJ_mol": {"100 °C": 3.7, "200 °C": 3.3, "300 °C": 2.8, "400 °C": 2.1}, "paths": [{"whole_spin": "singlet", "tries": 224, "path": "The lowest found. A lower one may exist.", "stages": [{"saddle_between": "the reactants' complex and the products' complex, by descents on the potential, whose saddle is like this one", "imaginary_mode_cm-1": "186i", "enthalpy_over_the_free_reactants_at_298_K_kJ_mol": {"ωB97M-V": 55.9, "PW6B95-D3(BJ)": 55.7, "PBE0-D3(BJ)": 56.7, "r²SCAN-D4": 48.0, "range": "8.7 kJ/mol, 16% of their mean size", "signs": "agree"}, "of_which_zero_point_kJ_mol": 20.4, "entropy_at_298_K_J_mol_K": -178.5, "parting": ["Pt–F 2.39 Å, order 0.32", "H–N 1.06 Å, order 0.83"], "forming": ["Pt–N 2.04 Å, order 0.73", "H–F 1.55 Å, order 0.17"], "charge_on_the_first_reactants_atoms_e": -0.27, "structure_Å": "Pt 0.00 0.00 0.00; F -0.80 -1.63 -0.77; F 0.21 1.34 -1.60; F 1.97 -0.14 1.34; N -1.80 0.67 -0.25; H -1.73 1.30 -1.04; H -2.36 -0.14 -0.52; N 1.43 -0.73 -1.14; H 0.95 -1.47 -1.66; H 1.63 0.02 -1.81; N -0.46 -0.84 1.66; H 0.43 -0.97 2.15; H -0.89 -1.74 1.45; N 0.57 1.72 0.92; H 1.43 1.31 1.37; H 0.75 2.41 0.19; H -0.14 2.04 1.57"}], "lowest_complexes_found": [{"what": "the products' complex", "enthalpy_over_the_free_reactants_at_298_K_kJ_mol": {"ωB97M-V": -66.8, "PW6B95-D3(BJ)": -54.5, "PBE0-D3(BJ)": -67.2, "r²SCAN-D4": -52.7, "range": "14.5 kJ/mol, 24% of their mean size", "signs": "agree"}, "entropy_at_298_K_J_mol_K": -134.1, "parting": ["Pt–F 3.55 Å, order 0.03", "H–N 2.64 Å, order 0.00"], "forming": ["Pt–N 1.91 Å, order 1.03", "H–F 0.99 Å, order 0.79"], "other_bonds_between_the_two": ["F–H 1.41 Å, order 0.21"], "charge_on_the_first_reactants_atoms_e": -0.31, "spin_on_them": -0.75}]}], "rates": {"°C": [100, 200, 300, 400], "log10_rate_constant_cm3_per_molecule_and_s": {"ωB97M-V": [-23.5, -21.7, -20.5, -19.6], "PW6B95-D3(BJ)": [-23.5, -21.7, -20.4, -19.6], "PBE0-D3(BJ)": [-23.6, -21.8, -20.5, -19.7], "r²SCAN-D4": [-22.4, -20.8, -19.7, -19.0], "range": [1.2, 1.0, 0.8, 0.7]}, "ωB97M-V_log10_chance_per_collision": [-14.3, -12.5, -11.3, -10.5], "ωB97M-V_limited_at_300_°C_by": "a saddle", "ωB97M-V_tunnelling_factor_at_the_highest_saddle": [1.0, 1.0, 1.0, 1.0]}, "doubts": ["Some of these results are doubtful; see the notes after them."], "notes_on_the_results": {"doubts": ["Pt(NH2)3F3 mixes spins (⟨S²⟩ is 0.64 in ωB97M-V, for 0), so one determinant describes it poorly, and nothing was projected out.", "Pt(NH2)4F2 mixes spins (⟨S²⟩ is 0.71 in ωB97M-V, for 0), so one determinant describes it poorly, and nothing was projected out.", "A complex mixes spins (⟨S²⟩ is 0.90 in ωB97M-V, for 0), so one determinant describes it poorly, and nothing was projected out.", "On the potential the singlet saddle's descent towards the reactants stops in a strained form, about 69 kJ/mol over them. The way between the two wasn't sought, so the barrier may be higher."]}, "run_times": ["search over shapes, conformers and spins, with the learned potential OrbMol-v2, 4 runs (2 to 15 atoms): 12 to 151 s each on 4 vCPUs (AMD EPYC).", "ωB97X-D3(BJ) relaxations and vibrations, and single points in four functionals, in PySCF, 2 runs (13 to 15 atoms): 3,890 to 4,786 s each on 8 vCPUs (Intel Xeon).", "ωB97X-D3(BJ) relaxations and vibrations, and single points in four functionals, in PySCF, 2 runs (2 to 4 atoms): 10 to 16 s each on 4 vCPUs (AMD EPYC).", "search for a reaction's path, with the learned potential OrbMol-v2, 2 runs (17 atoms): 310 to 321 s each on 16 vCPUs (Intel Xeon).", "ωB97X-D3(BJ) saddle search and vibrations, and single points in four functionals, in PySCF (17 atoms): 1,351 s on 16 vCPUs (Intel Xeon).", "ωB97X-D3(BJ) relaxation of a complex, its vibrations, and single points in four functionals, in PySCF (17 atoms): 2,287 s on 16 vCPUs (AMD EPYC)."]}